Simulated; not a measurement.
{"material": "Fm-3m NiO(100) on P4₂/mnm PbO₂(100)", "family": "junctions of semiconductors and insulators", "design": {"substrate": "PbO2", "film": "NiO", "fit": 1}, "method": "Our DFT code. r²SCAN+rVV10 with PAW at 480 eV and a dipole correction, on two stoichiometric slabs that meet at one interface, in vacuum. A metal's slab is about 12 Å thick, and another's about 18 to 22 Å, or less in the densest crystals. The learned potential PET-MAD, with D3, thins the strained film, relaxes each slab's far face, and searches the placings of a few stored endings. It moves a magnetic metal, and some other magnets, only as a whole, and those thin as a usual metal does. For up to three pairs of endings, DFT then relaxes up to 6 Å on each side of the interface, with the rest of the film rigid, and the same atoms of each slab alone. The values are those of the pair with the highest work of separation less the cost of its two cuts, which is the potential's less what the bare slabs gain in DFT. Band edges are the unstrained bulk crystals' in HSE06, plus spin–orbit shifts from r²SCAN in VASP where an element is as heavy as Cu (in a magnet, only with Se, Br, Te or I). They are lined up by the atoms' potentials in each slab's middle, and followed to the interface along any field there. Where a metal's carriers enter r²SCAN's own bands, they are read just behind the relaxed atoms. The crystals were relaxed once beforehand in VASP's r²SCAN+rVV10, and PET-MAD ranked their faces.", "check_against_measurements": {"summary": "The valence offsets were compared with published measurements on 103 pairs, whatever face was measured, and the conduction offsets on 40, many of them derived from measured gaps. They were 0.91 and 0.93 eV off (root mean square). Half of the valence offsets were within 0.38 eV, but 19 missed by over 1 eV, and the worst by 3.9 eV. Sorted afterwards, those with a face that is said to be made neutral by a partly filled plane, or with a warning of a field, did no better than predicting no change, and those with a gap of over 6 eV were about 1.2 eV off. The work and the dipole are unchecked. About a fifth of the library was added after this comparison: most of its magnets, ordered alloys and semimetals, every crystal of over 24 atoms, and those with Pr, Nd or a noble gas.", "properties": {"valence offset": {"bar": "missed, with a mean error in a change of 0.92 eV, against a bar of 0.35 and 1.76 for predicting no change", "least_change_taken_as_resolved": "0.95 eV"}, "conduction offset": {"bar": "missed, with a mean error in a change of 0.70 eV, against a bar of 0.35 and 1.42 for predicting no change", "least_change_taken_as_resolved": "0.95 eV"}}}, "known_limit": "Our DFT code often warns that a k-mesh, which is shifted off Γ, lacks the crystal's symmetry. For 107 bulk crystals with that warning, the HSE06 gaps were within 0.1 eV of VASP's. Its effect on the slabs is untested.", "no_result": "PbO₂ has no gap in HSE06 with spin–orbit coupling.", "run_times": ["r²SCAN+rVV10 potentials and edges of a bulk crystal in our DFT code, 2 runs (4 to 6 atoms): 7 to 19 s each on 16 vCPUs (AMD EPYC, Intel Xeon).", "HSE06 band edges of a bulk crystal in our DFT code, 2 runs (4 to 6 atoms): 9 s each on 16 vCPUs (AMD EPYC).", "structure search with the learned potential PET-MAD and D3 (189 atoms): 524 s on 16 vCPUs (AMD EPYC)."]}